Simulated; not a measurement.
{"series": "Adsorption of BCl3 on the hydroxylated (100) faces of Si and Ge", "what_changes": "the share of Ge", "about": "These values are gathered from the members' own records, and the series may have further members that aren't given here. A pair of members is compared in the methods that have both. The methods disagree on it if two put it in opposite orders, each by more than any stated margin, and it's otherwise too close to tell if one is within that margin. Signs are counted likewise. A percentage is null where the mean size is within the margin. Agreement between methods doesn't show that they're right.", "quantities": [{"quantity": "adsorption energy, in eV", "methods_and_checks": ["Plane-wave PAW DFT, with one adsorbate in a periodic slab's cell. A learned potential proposed the poses, r²SCAN+rVV10 relaxed the best, and the other functionals took its lowest structure, which they relaxed again on metals and left as it was elsewhere, so another form may be lower in them. Each value is for the lowest structure found in which the adsorbate stays whole, counted from the clean slab and the free adsorbate, and is negative for binding. A member that reacted in every start, or in effect in its lowest structure, is missing. Reactions weren't searched for and no barrier was calculated, so a member with no remark on a lower product may be only metastable too. Members can also differ in their cell, as each one's coverage shows, and unlike surfaces in their slab's thickness and in how fully they're ended."], "members": [{"member": "Si(100)-(2×1), with one OH and one H on each dimer, and every OH on the same side of the row", "note": "0.8 per nm²; B bonded to the surface's O at 1.52 Å, hydrogen-bonded; counted from a metastable form of the clean slab; the search also met a lower product of a reaction, at -1.30 eV in r²SCAN+rVV10; its class is unchecked against measurements", "r²SCAN+rVV10": -1.06, "rev-vdW-DF2": -1.0, "RPBE-D3": -0.78, "HSE06-D3": -1.14, "ωB97M-V": -1.2}, {"member": "Si₀.₅Ge₀.₅(100), with OH on each dimer's Si and H on its Ge, on alternate sides of the row", "note": "0.8 per nm²; B bonded to the surface's O at 1.54 Å, hydrogen-bonded; its class is unchecked against measurements", "r²SCAN+rVV10": -0.89, "rev-vdW-DF2": -0.79, "RPBE-D3": -0.63, "HSE06-D3": -1.01, "ωB97M-V": -1.08}, {"member": "Ge(100)-(2×1), with one OH and one H on each dimer, and every OH on the same side of the row", "note": "0.8 per nm²; B bonded to the surface's O at 1.49 Å, hydrogen-bonded; the search also met a lower product of a reaction, at -1.83 eV in r²SCAN+rVV10; its class is unchecked against measurements", "r²SCAN+rVV10": -1.45, "rev-vdW-DF2": -1.36, "RPBE-D3": -1.16, "HSE06-D3": -1.51, "ωB97M-V": -1.57}], "agreement": {"margin": 0.05, "all methods": {"on_each_member's_sign": {"agree": 3, "disagree": 0}, "on_each_pair's_order": {"agree": 3, "disagree": 0}}, "rev-vdW-DF2 against r²SCAN+rVV10": {"on_each_member's_sign": {"agree": 3, "disagree": 0}, "on_each_pair's_order": {"agree": 3, "disagree": 0}, "mean_difference": 0.0833, "mean_absolute_difference_as_percent_of_the_mean_size": 7.4, "mean_absolute_difference_in_changes_between_members_as_percent_of_their_mean_size": 7.1}, "RPBE-D3 against r²SCAN+rVV10": {"on_each_member's_sign": {"agree": 3, "disagree": 0}, "on_each_pair's_order": {"agree": 3, "disagree": 0}, "mean_difference": 0.277, "mean_absolute_difference_as_percent_of_the_mean_size": 24.4, "mean_absolute_difference_in_changes_between_members_as_percent_of_their_mean_size": 5.4}, "HSE06-D3 against r²SCAN+rVV10": {"on_each_member's_sign": {"agree": 3, "disagree": 0}, "on_each_pair's_order": {"agree": 3, "disagree": 0}, "mean_difference": -0.0867, "mean_absolute_difference_as_percent_of_the_mean_size": 7.6, "mean_absolute_difference_in_changes_between_members_as_percent_of_their_mean_size": 10.7}, "ωB97M-V against r²SCAN+rVV10": {"on_each_member's_sign": {"agree": 3, "disagree": 0}, "on_each_pair's_order": {"agree": 3, "disagree": 0}, "mean_difference": -0.15, "mean_absolute_difference_as_percent_of_the_mean_size": 13.2, "mean_absolute_difference_in_changes_between_members_as_percent_of_their_mean_size": 12.5}}}]}